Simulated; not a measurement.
{"formula": "Cm(OH)3", "space_group": "P6_3/m", "property": "orbital make-up of the electronic states", "method": {"name": "r²SCAN, with Löwdin's projections of the states", "program": "our DFT code", "known_error": "In our tests on 61 crystals, our DFT code and VASP agreed within 0.05 eV on a centre and 1 point on a share nine times in ten, but another choice of orbitals often changes a share by 10 to 60% of itself, and typically moves a centre by 0.1 eV, or by 0.3 for an early metal's d and 0.7 for a metal's p."}, "notes": ["Our DFT code projects the states on free atoms' orbitals, made orthogonal by Löwdin's method, and our own script averages over energy, so counts and shares are approximate.", "A shell's centre is the mean energy of the middle 80% of its filled states, over all its element's atoms, and its marks are the means around their 10% and 90% points. Its count includes its share of the bonds, so a formally empty shell has one too.", "What a shell has below the lowest energy that is counted, as in the 2s bands of N, O and F, is left out, so its count can be short.", "Energies are from the valence-band top, and states are counted down to −12 eV. A shell may have gaps between its marks, so its centre is a mean and needn't be a level. Weight in a distant band can pull a mark far out, and the centre too.", "In reality the 5f states of Cm are much changed by spin–orbit coupling and by correlation, which are left out, so their figures are only a rough guide.", "The shares of the highest filled and the lowest empty state are means over any states that are degenerate with them. Those within 0.3 eV can differ, since a flatter band nearby can outweigh that state.", "The d shell of Cm is wide enough to take in part of the neighbours' states, so its weight in the filled states can be too high.", "The remaining notes are on the crystal's structure and ground state.", "Nearly all the compounds of Cm from which the hull is built are copies of like elements' compounds, so a missing competing phase is likelier than usual.", "The gap in r²SCAN is typically 20 to 30% too narrow, by our tests.", "With spin–orbit coupling a gap in r²SCAN is usually too narrow, so it needn't be nearer the real one than the gap without.", "r²SCAN can choose the wrong magnetic order, or give one to a crystal that really has none."], "caution": "Some of these results are doubtful; see the notes after them.", "values": {"filled_shells": {"Cm 6d": {"electrons_per_atom": 1.1, "centre_eV": -3.49, "lower_mark_eV": -6.3, "upper_mark_eV": -1.4}, "Cm 5f": {"electrons_per_atom": 7.1, "centre_eV": -0.49, "lower_mark_eV": -1.8, "upper_mark_eV": -0.1}, "O 2p": {"electrons_per_atom": 4.9, "centre_eV": -3.15, "lower_mark_eV": -6.2, "upper_mark_eV": -1.2}, "H 1s": {"electrons_per_atom": 0.3, "centre_eV": -5.9, "lower_mark_eV": -6.5, "upper_mark_eV": -4.5}}, "shares_within_0.3_eV_of_the_valence_band_top_percent": {"Cm 5f": 76, "O 2p": 21, "Cm 6d": 2, "the rest": 1}, "shares_within_0.3_eV_of_the_conduction_band_bottom_percent": {"H 1s": 38, "O 2p": 12, "Cm 5f": 2, "Cm 6d": 1, "the rest": 47}, "shares_of_the_highest_filled_state_percent": {"Cm 5f": 67, "O 2p": 30, "Cm 6d": 2, "the rest": 1}, "shares_of_the_lowest_empty_state_percent": {"H 1s": 37, "O 2p": 9, "Cm 5f": 1, "the rest": 52}}, "structure": {"cell": {"a": 6.418, "c": 3.703}, "sites": [["Cm", "2c", "1/3", "2/3", 0.25], ["O", "6h", 0.3927, 0.082, 0.25], ["H", "6h", 0.2744, 0.1325, 0.25]], "relaxed_in": "r²SCAN", "starting_structure": "a guess, made by putting other elements into another crystal's structure, with its cell estimated from like compounds, by learned potentials and a fit to DFT's volumes"}, "ground_state": {"method": "r²SCAN", "program": "our DFT code", "energy_above_hull_meV_per_atom": 0, "magnetic_order": "antiferromagnetic"}, "notes_on_the_results": {"notes": ["The rest of the states lies in shells that aren't named, such as most elements' outer s, or in no orbital, as between the atoms. At the conduction-band bottom it is so large that the named shells are a poor description. Most metals' empty p shells aren't projected on, so their neighbours' counts and shares take in part of that weight."]}, "run_times": {"this_property": ["Our DFT code, r²SCAN single point with density of states (28 atoms, 5×5×5 k-mesh, 10×10×10 k-mesh for the density of states, spin-polarised): 2.6 min on 16 vCPUs (Intel Xeon)."]}}